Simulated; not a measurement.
{"series": "Single impacts of Ar at 50 eV on bare amorphous Al₂O₃, along the normal", "what_changes": "the aim", "about": "These values are gathered from the members' own records, and the series may have further members that aren't given here. A pair of members is compared in the methods that have both. The methods disagree on it if two put it in opposite orders, each by more than any stated margin, and it's otherwise too close to tell if one is within that margin. Signs are counted likewise. A percentage is null where the mean size is within the margin. Agreement between methods doesn't show that they're right.", "quantities": [{"quantity": "the share of its energy that the projectile takes away, in %", "methods_and_checks": ["Each value is from one trajectory of a neutral atom into a slab at rest, by Born–Oppenheimer dynamics in VASP in the functional that is named. It hasn't been checked against measurements. The periodic cells are small, which can change what leaves and the damage. Such cells were tested against much larger ones with Ar, on a learned potential. Where either cell lost an atom off its top, both lost as many in about 70%. The counts of broken bonds differed by 28% of their mean. Bonds are judged by distance."], "members": [{"member": "a point 0.1 Å from the highest Al atom", "note": "In r²SCAN: The Ar is reflected, and keeps 1.40 eV (2.8% of its energy). Nothing else leaves within 271 fs. Once relaxed, atoms of the slab that have moved by over 1 Å: none. The furthest move is 0.58 Å. Bonds between its remaining atoms that are broken: 1 Al–O. New ones: 2 Al–O (2.13 to 2.15 Å). That is only a rearrangement, within 0.2 eV of the untouched slab's energy.", "r²SCAN": 2.8}, {"member": "a point 0.1 Å from the highest atom, which is O", "note": "In r²SCAN: The Ar is reflected, and keeps 2.09 eV (4.2% of its energy). Nothing else leaves within 285 fs. Once relaxed, atoms of the slab that have moved by over 1 Å: 1 Al and 2 O (the deepest began 6.5 Å beneath the host's top). The furthest move is 6.51 Å. Bonds between its remaining atoms that are broken: 7 Al–O. New ones: 9 Al–O (1.76 to 2.20 Å). Its own record lists a doubt.", "r²SCAN": 4.2}, {"member": "a point 0.1 Å from the middle of the widest gap between the top atoms", "note": "In r²SCAN: The Ar is reflected, and keeps 1.12 eV (2.2% of its energy). Nothing else leaves within 700 fs. Once relaxed, atoms of the slab that have moved by over 1 Å: 2 Al and 3 O (the deepest began 3.9 Å beneath the host's top), of which 2 took a like atom's place. The furthest move is 2.31 Å. Bonds between its remaining atoms that are broken: 7 Al–O. New ones: 11 Al–O (1.81 to 2.06 Å). Its own record lists a doubt.", "r²SCAN": 2.2}, {"member": "point 1 of an evenly scattered sequence", "note": "In r²SCAN: The Ar is reflected, and keeps 2.16 eV (4.3% of its energy). Nothing else leaves within 232 fs. Once relaxed, atoms of the slab that have moved by over 1 Å: 2 Al and 3 O (the deepest began 4.1 Å beneath the host's top). The furthest move is 1.41 Å. Bonds between its remaining atoms that are broken: 5 Al–O. New ones: 7 Al–O (1.80 to 2.19 Å).", "r²SCAN": 4.3}, {"member": "point 2 of an evenly scattered sequence", "note": "In r²SCAN: The Ar is still trapped at the end, and once relaxed lies 4.5 Å beneath the host's top, 2.50 Å from the nearest O. Nothing leaves within 307 fs. Once relaxed, atoms of the slab that have moved by over 1 Å: 1 Al and 1 O (the deepest began 2.5 Å beneath the host's top). The furthest move is 1.46 Å. Bonds between its remaining atoms that are broken: 3 Al–O. New ones: 9 Al–O (1.92 to 2.33 Å).", "r²SCAN": 0.0}]}, {"quantity": "the projectile's greatest depth beneath the host's highest atom, in Å", "methods_and_checks": ["Each value is from one trajectory of a neutral atom into a slab at rest, by Born–Oppenheimer dynamics in VASP in the functional that is named. It hasn't been checked against measurements."], "members": [{"member": "a point 0.1 Å from the highest Al atom", "r²SCAN": -0.39}, {"member": "a point 0.1 Å from the highest atom, which is O", "note": "Its own record lists a doubt.", "r²SCAN": 1.26}, {"member": "a point 0.1 Å from the middle of the widest gap between the top atoms", "note": "Its own record lists a doubt.", "r²SCAN": 5.05}, {"member": "point 1 of an evenly scattered sequence", "r²SCAN": 0.62}, {"member": "point 2 of an evenly scattered sequence", "r²SCAN": 5.11}]}, {"quantity": "the greatest kinetic energy of any of the slab's atoms, in eV", "methods_and_checks": ["Each value is from one trajectory of a neutral atom into a slab at rest, by Born–Oppenheimer dynamics in VASP in the functional that is named. It hasn't been checked against measurements."], "members": [{"member": "a point 0.1 Å from the highest Al atom", "r²SCAN": 35.86}, {"member": "a point 0.1 Å from the highest atom, which is O", "note": "Its own record lists a doubt.", "r²SCAN": 25.39}, {"member": "a point 0.1 Å from the middle of the widest gap between the top atoms", "note": "Its own record lists a doubt.", "r²SCAN": 16.54}, {"member": "point 1 of an evenly scattered sequence", "r²SCAN": 17.38}, {"member": "point 2 of an evenly scattered sequence", "r²SCAN": 12.88}]}, {"quantity": "the potential energy at the step with the greatest force on the projectile, in eV", "methods_and_checks": ["Single points in VASP on structures from one r²SCAN trajectory for each member, counted from the slab at rest and the projectile far away. All the methods share those structures, and what an impact leaves is partly chance, so their agreement doesn't make a jump between members a trend. No such energy has been checked against a measurement."], "members": [{"member": "a point 0.1 Å from the highest Al atom", "r²SCAN": 24.39, "r²SCAN+rVV10": 24.26, "PBEsol": 23.74, "RPBE": 25.07}, {"member": "a point 0.1 Å from the highest atom, which is O", "note": "Its own record lists a doubt.", "r²SCAN": 17.71, "r²SCAN+rVV10": 17.54, "PBEsol": 16.64, "RPBE": 18.02}, {"member": "a point 0.1 Å from the middle of the widest gap between the top atoms", "note": "Its own record lists a doubt.", "r²SCAN": 15.22, "r²SCAN+rVV10": 15.04, "PBEsol": 14.43, "RPBE": 15.74}, {"member": "point 1 of an evenly scattered sequence", "r²SCAN": 21.41, "r²SCAN+rVV10": 21.25, "PBEsol": 20.77, "RPBE": 22.29}, {"member": "point 2 of an evenly scattered sequence", "r²SCAN": 15.31, "r²SCAN+rVV10": 15.13, "PBEsol": 14.58, "RPBE": 15.97}], "agreement": {"margin": 0.2, "all methods": {"on_each_member's_sign": {"agree": 5, "disagree": 0}, "on_each_pair's_order": {"agree": 9, "disagree": 0, "too_close_to_tell": 1}}, "r²SCAN+rVV10 against r²SCAN": {"on_each_member's_sign": {"agree": 5, "disagree": 0}, "on_each_pair's_order": {"agree": 9, "disagree": 0, "too_close_to_tell": 1}, "mean_difference": -0.164, "mean_absolute_difference_as_percent_of_the_mean_size": 0.9, "mean_absolute_difference_in_changes_between_members_as_percent_of_their_mean_size": 0.5}, "PBEsol against r²SCAN": {"on_each_member's_sign": {"agree": 5, "disagree": 0}, "on_each_pair's_order": {"agree": 9, "disagree": 0, "too_close_to_tell": 1}, "mean_difference": -0.776, "mean_absolute_difference_as_percent_of_the_mean_size": 4.1, "mean_absolute_difference_in_changes_between_members_as_percent_of_their_mean_size": 4.1}, "RPBE against r²SCAN": {"on_each_member's_sign": {"agree": 5, "disagree": 0}, "on_each_pair's_order": {"agree": 9, "disagree": 0, "too_close_to_tell": 1}, "mean_difference": 0.61, "mean_absolute_difference_as_percent_of_the_mean_size": 3.2, "mean_absolute_difference_in_changes_between_members_as_percent_of_their_mean_size": 5.3}}}, {"quantity": "the lasting energy of the relaxed slab and of all that left it, in eV", "methods_and_checks": ["Single points in VASP on structures from one r²SCAN trajectory for each member, counted from the slab at rest and the projectile far away. All the methods share those structures, and what an impact leaves is partly chance, so their agreement doesn't make a jump between members a trend. No such energy has been checked against a measurement. The periodic cells are small, which can change what leaves and the damage. Such cells were tested against much larger ones with Ar, on a learned potential. Where either cell lost an atom off its top, both lost as many in about 70%. The counts of broken bonds differed by 28% of their mean. Bonds are judged by distance."], "members": [{"member": "a point 0.1 Å from the highest Al atom", "r²SCAN": 0.08, "r²SCAN+rVV10": 0.09, "PBEsol": 0.11, "RPBE": 0.22}, {"member": "a point 0.1 Å from the highest atom, which is O", "note": "Its own record lists a doubt.", "r²SCAN": 4.85, "r²SCAN+rVV10": 4.79, "PBEsol": 4.46, "RPBE": 4.85}, {"member": "a point 0.1 Å from the middle of the widest gap between the top atoms", "note": "Its own record lists a doubt.", "r²SCAN": 2.47, "r²SCAN+rVV10": 2.35, "PBEsol": 2.07, "RPBE": 2.77}, {"member": "point 1 of an evenly scattered sequence", "r²SCAN": 1.46, "r²SCAN+rVV10": 1.38, "PBEsol": 1.31, "RPBE": 1.89}, {"member": "point 2 of an evenly scattered sequence", "r²SCAN": 4.27, "r²SCAN+rVV10": 3.98, "PBEsol": 3.59, "RPBE": 4.75}], "agreement": {"margin": 0.3, "all methods": {"on_each_member's_sign": {"agree": 4, "disagree": 0, "too_close_to_tell": 1}, "on_each_pair's_order": {"agree": 9, "disagree": 0, "too_close_to_tell": 1}}, "r²SCAN+rVV10 against r²SCAN": {"on_each_member's_sign": {"agree": 4, "disagree": 0, "too_close_to_tell": 1}, "on_each_pair's_order": {"agree": 10, "disagree": 0}, "mean_difference": -0.108, "mean_absolute_difference_as_percent_of_the_mean_size": 4.3, "mean_absolute_difference_in_changes_between_members_as_percent_of_their_mean_size": 5.3}, "PBEsol against r²SCAN": {"on_each_member's_sign": {"agree": 4, "disagree": 0, "too_close_to_tell": 1}, "on_each_pair's_order": {"agree": 10, "disagree": 0}, "mean_difference": -0.318, "mean_absolute_difference_as_percent_of_the_mean_size": 12.6, "mean_absolute_difference_in_changes_between_members_as_percent_of_their_mean_size": 13.5}, "RPBE against r²SCAN": {"on_each_member's_sign": {"agree": 4, "disagree": 0, "too_close_to_tell": 1}, "on_each_pair's_order": {"agree": 9, "disagree": 0, "too_close_to_tell": 1}, "mean_difference": 0.27, "mean_absolute_difference_as_percent_of_the_mean_size": 10.3, "mean_absolute_difference_in_changes_between_members_as_percent_of_their_mean_size": 10.1}}}]}